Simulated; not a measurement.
{"series": "Adsorption of XeF2 on H-ended Si", "what_changes": "the face", "about": "These values are gathered from the members' own records, and the series may have further members that aren't given here. A pair of members is compared in the methods that have both. The methods disagree on it if two put it in opposite orders, each by more than any stated margin, and it's otherwise too close to tell if one is within that margin. Signs are counted likewise. A percentage is null where the mean size is within the margin. Agreement between methods doesn't show that they're right.", "quantities": [{"quantity": "adsorption energy, in eV", "methods_and_checks": ["Plane-wave PAW DFT, with one adsorbate in a periodic slab's cell. A learned potential proposed the poses, r²SCAN+rVV10 relaxed the best, and the other functionals took its lowest structure, which they relaxed again on metals and left as it was elsewhere, so another form may be lower in them. Each value is for the lowest structure found in which the adsorbate stays whole, counted from the clean slab and the free adsorbate, and is negative for binding. A member that reacted in every start, or in effect in its lowest structure, is missing. Reactions weren't searched for and no barrier was calculated, so a member with no remark on a lower product may be only metastable too. Members can also differ in their cell, as each one's coverage shows, and unlike surfaces in their slab's thickness and in how fully they're ended."], "members": [{"member": "Si(100)-(2×1), with one H on each dimer atom", "note": "0.8 per nm²; no bond to the surface; the search also met a lower product of a reaction, at -6.60 eV in r²SCAN+rVV10; its class is unchecked against measurements", "r²SCAN+rVV10": -0.24, "rev-vdW-DF2": -0.21, "RPBE-D3": -0.21, "HSE06-D3": -0.3, "ωB97M-V": -0.26}, {"member": "Si(110), with one H on each top Si atom", "note": "0.8 per nm²; no bond to the surface; the search also met a lower product of a reaction, at -6.35 eV in r²SCAN+rVV10; its class is unchecked against measurements", "r²SCAN+rVV10": -0.23, "rev-vdW-DF2": -0.2, "RPBE-D3": -0.19, "HSE06-D3": -0.25, "ωB97M-V": -0.25}, {"member": "Si(111), with one H on each top Si atom", "note": "0.9 per nm²; no bond to the surface; the search also met a lower product of a reaction, at -5.58 eV in r²SCAN+rVV10; its class is unchecked against measurements", "r²SCAN+rVV10": -0.21, "rev-vdW-DF2": -0.19, "RPBE-D3": -0.18, "HSE06-D3": -0.25, "ωB97M-V": -0.23}], "agreement": {"margin": 0.05, "all methods": {"on_each_member's_sign": {"agree": 3, "disagree": 0}, "on_each_pair's_order": {"agree": 0, "disagree": 0, "too_close_to_tell": 3}}, "rev-vdW-DF2 against r²SCAN+rVV10": {"on_each_member's_sign": {"agree": 3, "disagree": 0}, "on_each_pair's_order": {"agree": 0, "disagree": 0, "too_close_to_tell": 3}, "mean_difference": 0.0267, "mean_absolute_difference_as_percent_of_the_mean_size": 11.8, "mean_absolute_difference_in_changes_between_members_as_percent_of_their_mean_size": null}, "RPBE-D3 against r²SCAN+rVV10": {"on_each_member's_sign": {"agree": 3, "disagree": 0}, "on_each_pair's_order": {"agree": 0, "disagree": 0, "too_close_to_tell": 3}, "mean_difference": 0.0333, "mean_absolute_difference_as_percent_of_the_mean_size": 14.7, "mean_absolute_difference_in_changes_between_members_as_percent_of_their_mean_size": null}, "HSE06-D3 against r²SCAN+rVV10": {"on_each_member's_sign": {"agree": 3, "disagree": 0}, "on_each_pair's_order": {"agree": 0, "disagree": 0, "too_close_to_tell": 3}, "mean_difference": -0.04, "mean_absolute_difference_as_percent_of_the_mean_size": 17.6, "mean_absolute_difference_in_changes_between_members_as_percent_of_their_mean_size": null}, "ωB97M-V against r²SCAN+rVV10": {"on_each_member's_sign": {"agree": 3, "disagree": 0}, "on_each_pair's_order": {"agree": 0, "disagree": 0, "too_close_to_tell": 3}, "mean_difference": -0.02, "mean_absolute_difference_as_percent_of_the_mean_size": 8.8, "mean_absolute_difference_in_changes_between_members_as_percent_of_their_mean_size": null}}}]}